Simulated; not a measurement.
{"material": "P6₃mc CdS(10-10) on F-43m GaAs(111)B", "family": "junctions of semiconductors and insulators", "design": {"substrate": "GaAs", "film": "CdS", "fit": 1}, "method": "One abrupt interface between two stoichiometric slabs in vacuum, at 0 K, with the film strained to the substrate. Indices are on the axes of each space group's standard setting. Each crystal was relaxed beforehand in r²SCAN+rVV10 in VASP. The learned potential PET-MAD ranked its faces and endings, and with D3 chose the arrangement, and but for magnetic metals and some other magnets set the film's thinning and inner displacements and each slab's far face, which DFT holds as they are. r²SCAN+rVV10 in our DFT code (PAW, 480 eV, dipole correction) relaxed up to 6 Å on each side of the interface, and the same atoms of each slab alone, for up to three pairs of endings. The values are those of the pair with the highest work of separation less the cost of its two cuts, which is the potential's less what the bare slabs gain in DFT. Band edges are those of the unstrained bulk crystals in HSE06, plus any spin–orbit shift from r²SCAN in VASP, lined up by the atoms' potentials in each slab's middle, and followed to the interface along any field there.", "check_against_measurements": {"summary": "The valence offsets were compared with published measurements on 103 pairs, whatever face was measured, and the conduction offsets on 40, many of them derived from measured gaps. They were 0.91 and 0.93 eV off (root mean square). Half of the valence offsets were within 0.38 eV, but 19 missed by over 1 eV, and the worst by 3.9 eV. Sorted afterwards, those with a face that is said to be made neutral by a partly filled plane, or with a warning of a field, did no better than predicting no change, and those with a gap of over 6 eV were about 1.2 eV off. The work and the dipole are unchecked. About a fifth of the library was added after this comparison: most of its magnets, ordered alloys and semimetals, every crystal of over 24 atoms, and those with Pr, Nd or a noble gas.", "properties": {"valence offset": {"bar": "missed, with a mean error in a change of 0.92 eV, against a bar of 0.35 and 1.76 for predicting no change", "least_change_taken_as_resolved": "0.95 eV"}, "conduction offset": {"bar": "missed, with a mean error in a change of 0.70 eV, against a bar of 0.35 and 1.42 for predicting no change", "least_change_taken_as_resolved": "0.95 eV"}}}, "known_limit": "Our DFT code often warns that a k-mesh, which is shifted off Γ, lacks the crystal's symmetry. For 107 bulk crystals with that warning, the HSE06 gaps were within 0.1 eV of VASP's. Its effect on the slabs is untested.", "warnings": ["Nothing tests how far the two crystals would react in time, or whether this interface could be grown. Other faces, endings or oxygen contents can give very different values."], "caution": "Some of these results are doubtful; see the notes after them.", "substrate": {"formula": "GaAs", "space_group": "F-43m", "lattice_lengths_A": [5.65, 5.65, 5.65], "face": "(111)B", "cells_in_the_ending": 4, "outer_planes_before_relaxing": "Ga, As₄ at 2.4 Å", "on_the_relaxed_bare_face": "each element's outermost atom lies at a depth of 0.0 Å for Ga and 1.0 Å for As", "hse06_gap_eV": 1.31, "r2scan_rvv10_gap_without_spin_orbit_coupling_eV": 1.02, "spin_orbit_coupling_included": true, "bare_ionisation_energy_eV": 4.86, "bare_electron_affinity_eV": 3.55}, "film": {"formula": "CdS", "space_group": "P6_3mc", "lattice_lengths_A": [4.149, 4.149, 6.761], "face": "(10-10)", "cells_in_the_ending": 1, "outer_planes_before_relaxing": "CdS, CdS at 1.2 Å", "on_the_relaxed_bare_face": "each element's outermost atom lies at a depth of 0.0 Å for S and 0.8 Å for Cd", "note": "The lattice lengths are the unstrained crystal's, and the bare levels the strained film's.", "hse06_gap_eV": 2.19, "r2scan_rvv10_gap_without_spin_orbit_coupling_eV": 1.59, "spin_orbit_coupling_included": true, "bare_ionisation_energy_eV": 6.76, "bare_electron_affinity_eV": 4.57}, "fit": "2 cells of CdS(10-10) on 4 of GaAs(111)B, with [1-213] along [10-1], in 55.3 Å² and 104 atoms; the film is strained by +2.4% and −3.7% in the plane and +1.1% along its normal", "values": {"valence_offset_eV": -1.01, "conduction_offset_eV": -0.13, "work_of_separation_J_per_m2": 1.05, "shortest_distance_across_A": 2.23, "interface_dipole_eV": 0.89, "alignment": "between types I and II, as the two conduction edges are nearly level"}, "standard_errors": {}, "definitions": {"valence_offset_eV": "The film's valence edge less the substrate's.", "conduction_offset_eV": "The film's conduction edge less the substrate's.", "work_of_separation_J_per_m2": "The energy to part the interface into two relaxed slabs, with the film still strained.", "shortest_distance_across_A": "The shortest distance between an atom of the substrate and one of the film.", "interface_dipole_eV": "How far joining raises the film's levels against the substrate's, from where a common vacuum level puts them."}, "search": ["the learned potential PET-MAD, with D3's dispersion, relaxed 32 placings of 2 pairs of endings, and has a work of separation of 1.08 J/m² for this one", "GaAs(111)B is made neutral by a partly filled outer plane, and ends, before relaxing and in 4 cells of its face, in Ga, As₄ at 2.4 Å", "CdS ends, before relaxing and in one cell of its face, in CdS, CdS at 1.2 Å"], "other_endings": ["in the same DFT with GaAs ending in As₃, Ga₄ at 0.8 Å, which ranks 0.52 J/m² behind: valence offset −1.50 eV, conduction offset −0.61 eV, dipole −0.59 eV and work of separation 0.65 J/m², with a bare ionisation energy of 5.85 eV for GaAs and S–As nearest across (its joined cell's furthest atom, of Ga, moved 1.03 Å; less sure, for states deep in a bare slab's gap)"], "bonding": "shortest distance across 2.23 Å (S–Ga, the film's atom first); contacts within 1.17 times their covalent radii and 0.7 Å of both atoms' shortest: S–Ga 3.6 per nm² at 2.23–2.24 Å, Cd–As 5.4 per nm² at 2.63–2.64 Å", "structure": {"cell_A": [[7.99, 0.0, 0.0], [-3.995, 6.919, 0.0], [0.0, 0.0, 56.0]], "symbols": "Ga Ga Ga As As As As Ga Ga Ga Ga As As As As Ga Ga Ga Ga As As As As Ga Ga Ga Ga As As As As Ga Ga Ga Ga As As As As Ga Ga Ga Ga As As As As Ga Ga Ga Ga As As As As Ga Cd S Cd S Cd S Cd S Cd S Cd S Cd S Cd S Cd S Cd S Cd S Cd S Cd S Cd S Cd S Cd S Cd S Cd S Cd S Cd S Cd S Cd S Cd S Cd S", "substrate_atoms": 56, "positions_from_the_learned_potential_A": [[2.15, 5.67, 6.92], [3.99, 2.48, 6.92], [-2.15, 5.67, 6.92], [-1.75, 3.31, 7.0], [-0.0, 0.29, 7.0], [1.74, 3.31, 7.0], [-0.0, 6.91, 7.06], [0.0, 0.0, 9.48], [-1.99, 3.45, 9.48], [0.0, 6.92, 9.56], [1.99, 3.45, 9.48], [0.0, 4.6, 10.35], [1.99, 1.16, 10.35], [4.0, 4.61, 10.34], [6.0, 1.15, 10.35], [2.0, 1.15, 12.79], [-0.0, 4.61, 12.79], [5.99, 1.15, 12.79], [3.99, 4.61, 12.79], [2.0, 5.77, 13.6], [3.99, 2.31, 13.6], [-2.0, 5.77, 13.6], [-0.0, 2.31, 13.6], [3.99, 2.31, 16.05], [2.0, 5.77, 16.05], [0.0, 2.31, 16.05], [-2.0, 5.77, 16.05], [0.0, 0.0, 16.86], [5.99, 3.46, 16.86], [3.99, 0.0, 16.86], [2.0, 3.46, 16.86], [5.99, 3.46, 19.31], [0.0, 0.0, 19.31], [2.0, 3.46, 19.31], [3.99, 0.0, 19.31], [2.0, 1.15, 20.13], [-0.0, 4.61, 20.13], [5.99, 1.15, 20.13], [3.99, 4.61, 20.13], [-0.0, 4.61, 22.57], [2.0, 1.15, 22.57], [3.99, 4.61, 22.57], [5.99, 1.15, 22.57], [4.01, 2.3, 23.38], [1.99, 5.77, 23.38], [-0.01, 2.31, 23.38], [-2.0, 5.77, 23.41], [2.0, 5.86, 25.82], [4.09, 2.26, 25.83], [-2.0, 5.77, 25.87], [-0.08, 2.26, 25.82], [-1.98, 3.48, 26.75], [7.98, 0.01, 26.7], [1.99, 3.46, 26.38], [-0.01, 6.9, 26.75], [2.41, 3.22, 28.65], [0.57, 1.97, 48.29], [0.61, 6.56, 49.08], [4.97, 1.74, 47.78], [2.72, 3.04, 47.61], [7.95, 0.01, 45.21], [-0.24, 4.74, 45.35], [0.02, 6.9, 44.04], [1.8, 1.26, 44.02], [1.01, 1.7, 41.65], [0.8, 6.45, 41.68], [5.01, 1.71, 40.41], [2.8, 2.99, 40.39], [-3.98, 6.89, 38.02], [-0.19, 4.72, 38.04], [0.02, 6.9, 36.78], [1.8, 1.26, 36.75], [1.01, 1.7, 34.39], [0.8, 6.45, 34.41], [5.22, 1.59, 33.03], [2.98, 2.88, 33.37], [7.73, 0.14, 29.31], [-0.43, 4.86, 30.82], [3.96, 0.01, 29.38], [1.84, 1.5, 29.96], [2.57, 5.43, 48.29], [-1.39, 3.1, 49.08], [-1.03, 5.2, 47.78], [-3.27, 6.5, 47.61], [1.96, 3.47, 45.21], [5.75, 1.28, 45.35], [-1.98, 3.44, 44.04], [3.8, 4.72, 44.02], [3.01, 5.16, 41.65], [-1.19, 2.99, 41.68], [-0.98, 5.17, 40.41], [-3.19, 6.45, 40.39], [2.01, 3.43, 38.02], [5.8, 1.26, 38.04], [-1.98, 3.44, 36.78], [3.8, 4.72, 36.75], [3.01, 5.16, 34.39], [-1.19, 2.99, 34.41], [-1.26, 5.34, 33.35], [-3.38, 6.55, 33.01], [1.62, 3.67, 31.52], [5.82, 1.25, 30.57], [5.97, 3.48, 29.38], [3.62, 4.57, 29.98]], "relaxed_positions_A": [[2.15, 5.67, 6.92], [3.99, 2.48, 6.92], [-2.15, 5.67, 6.92], [-1.75, 3.31, 7.0], [-0.0, 0.29, 7.0], [1.74, 3.31, 7.0], [-0.0, 6.91, 7.06], [0.0, 0.0, 9.48], [-1.99, 3.45, 9.48], [0.0, 6.92, 9.56], [1.99, 3.45, 9.48], [0.0, 4.6, 10.35], [1.99, 1.16, 10.35], [4.0, 4.61, 10.34], [6.0, 1.15, 10.35], [2.0, 1.15, 12.79], [0.0, 4.61, 12.79], [5.99, 1.15, 12.79], [3.99, 4.61, 12.79], [2.0, 5.77, 13.6], [3.99, 2.31, 13.6], [-2.0, 5.77, 13.6], [0.0, 2.31, 13.6], [3.99, 2.31, 16.05], [2.0, 5.77, 16.05], [0.0, 2.31, 16.05], [-2.0, 5.77, 16.05], [0.0, 0.0, 16.86], [5.99, 3.46, 16.86], [3.99, 0.0, 16.86], [2.0, 3.46, 16.86], [5.99, 3.46, 19.31], [0.0, 0.0, 19.31], [2.0, 3.46, 19.31], [3.99, 0.0, 19.31], [2.0, 1.15, 20.13], [0.0, 4.61, 20.13], [5.99, 1.15, 20.13], [3.99, 4.61, 20.13], [0.0, 4.61, 22.57], [2.0, 1.15, 22.57], [3.99, 4.61, 22.57], [5.99, 1.15, 22.57], [4.01, 2.3, 23.38], [1.99, 5.77, 23.37], [-0.01, 2.31, 23.38], [-2.0, 5.77, 23.41], [1.99, 5.87, 25.82], [4.08, 2.26, 25.83], [-2.01, 5.78, 25.87], [-0.09, 2.26, 25.82], [-1.99, 3.48, 26.75], [7.97, 0.01, 26.71], [1.98, 3.47, 26.39], [-0.01, 6.9, 26.75], [2.41, 3.22, 28.66], [0.57, 1.98, 48.29], [0.61, 6.56, 49.09], [4.97, 1.74, 47.78], [2.72, 3.04, 47.61], [7.95, 0.02, 45.21], [-0.24, 4.74, 45.35], [0.02, 6.9, 44.05], [1.8, 1.26, 44.03], [1.01, 1.71, 41.66], [0.8, 6.45, 41.68], [5.01, 1.71, 40.42], [2.8, 2.99, 40.39], [-3.98, 6.9, 38.03], [-0.19, 4.72, 38.05], [0.02, 6.9, 36.78], [1.8, 1.26, 36.76], [1.01, 1.71, 34.39], [0.8, 6.45, 34.42], [5.23, 1.59, 33.03], [2.99, 2.87, 33.39], [7.74, 0.14, 29.33], [-0.41, 4.85, 30.82], [3.97, 0.01, 29.39], [1.85, 1.5, 29.97], [2.57, 5.44, 48.29], [-1.39, 3.1, 49.09], [-1.03, 5.2, 47.78], [-3.27, 6.5, 47.61], [1.96, 3.47, 45.21], [5.75, 1.28, 45.35], [-1.98, 3.44, 44.05], [3.8, 4.72, 44.03], [3.01, 5.17, 41.66], [-1.19, 2.99, 41.68], [-0.98, 5.17, 40.42], [-3.19, 6.45, 40.39], [2.01, 3.44, 38.03], [5.8, 1.26, 38.05], [-1.98, 3.44, 36.78], [3.8, 4.72, 36.76], [3.01, 5.17, 34.39], [-1.19, 2.99, 34.42], [-1.26, 5.34, 33.33], [-3.38, 6.55, 33.0], [1.63, 3.66, 31.54], [5.83, 1.25, 30.57], [5.97, 3.48, 29.39], [3.62, 4.56, 29.98]], "largest_force_eV_per_A": 0.014}, "notes_on_the_results": {"warnings": ["Alone, the slab of GaAs has states deep in its gap, as a face that isn't fully reconstructed does. Its bare levels, the dipole and the work may therefore be far from a real surface's, and so may the line-up where the crystals hardly bond.", "The joined cell has rearranged, moving an atom of Cd in CdS by 1.5 Å, and another search could end elsewhere.", "Alone, the slab of GaAs has rearranged, moving an atom of Ga by 2.6 Å. Its bare levels are that slab's, and the work is measured against it."]}, "run_times": ["structure search with the learned potential PET-MAD and D3 (104 atoms): 237 s on 16 vCPUs (AMD EPYC).", "r²SCAN+rVV10 potentials and edges of a bulk crystal in our DFT code, 2 runs (2 to 4 atoms): 5 to 9 s each on 16 vCPUs (Intel Xeon).", "HSE06 band edges of a bulk crystal in our DFT code, 2 runs (2 to 4 atoms): 11 to 23 s each on 16 vCPUs (Intel Xeon).", "r²SCAN+rVV10 relaxation of a slab in our DFT code, 5 runs (48 to 104 atoms): 47 to 111 s each on 16 vCPUs (AMD EPYC).", "r²SCAN+rVV10 single point of a slab in our DFT code, 5 runs (48 to 104 atoms): 37 to 517 s each on 16 vCPUs (AMD EPYC, Intel Xeon)."]}